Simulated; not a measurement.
{"formula": "LuOsO4", "space_group": "P-1", "property": "Bader charges", "method": {"name": "r²SCAN, with Bader's analysis of the density", "program": "our DFT code", "known_error": "In our tests on over 100 crystals, our DFT code's and VASP's mean charges of an element differed by 0.01 e in the median, and by about 0.3 e at most, in perchlorates, where our DFT code's match a calculation with all the electrons."}, "notes": ["Sites are numbered by element in the order of the structure's list, and are given only where an element's atoms differ by 0.05 e or more.", "A Bader charge is not an oxidation state: in a salt it's usually smaller, and in an alloy it also counts how the atoms share the space.", "Our own script averages the atoms' charges, and gives any maximum of the density on a bond between two like atoms of a non-metal or metalloid to those atoms.", "The values leave out spin–orbit coupling.", "The remaining notes are on the crystal's structure and ground state.", "With spin–orbit coupling a gap in r²SCAN is usually too narrow, so it needn't be nearer the real one than the gap without.", "The magnetic orders were compared without spin–orbit coupling, which is strong on Os, and can change which is lowest.", "r²SCAN can choose the wrong magnetic order, or give one to a crystal that really has none."], "caution": "The crystal's structure or ground state is in some doubt; see the notes after the results.", "structure": {"cell": {"a": 5.252, "b": 7.31, "c": 7.479, "alpha": 81.03, "beta": 86.83, "gamma": 89.25}, "sites": [["Lu", "2i", 0.2006, 0.3922, 0.332], ["Lu", "2i", 0.2618, 0.8857, 0.3747], ["Os", "2i", 0.2415, 0.2989, 0.8344], ["Os", "2i", 0.284, 0.8035, 0.8349], ["O", "2i", 0.0162, 0.8856, 0.6698], ["O", "2i", 0.0479, 0.3251, 0.6096], ["O", "2i", 0.0805, 0.8043, 0.0537], ["O", "2i", 0.1435, 0.5579, 0.8278], ["O", "2i", 0.3924, 0.0562, 0.8227], ["O", "2i", 0.3967, 0.3009, 0.0647], ["O", "2i", 0.4528, 0.6224, 0.3022], ["O", "2i", 0.4963, 0.1796, 0.3951]], "relaxed_in": "r²SCAN", "starting_structure": "a guess, made by putting other elements into another crystal's structure, and relaxing or resizing it with learned potentials"}, "values": {"mean_charges_e": {"Lu": 2.25, "Os": 2.38, "O": -1.16}, "charges_of_unlike_sites_e": {"O1": -1.24, "O2": -1.27, "O3": -1.03, "O4": -1.11, "O5": -1.08, "O6": -1.08, "O7": -1.18, "O8": -1.27}, "mean_basin_volumes_Å3": {"Lu": 11.8, "Os": 10.8, "O": 12.1}}, "ground_state": {"method": "r²SCAN", "program": "our DFT code", "energy_above_hull_meV_per_atom": 0, "magnetic_order": "antiferromagnetic"}, "notes_on_the_results": {"notes": ["The remaining notes are on the crystal's structure and ground state.", "The ground state's band edges weren't searched for again with spin–orbit coupling, so its gap with that may be too wide.", "Without a U, the gap in r²SCAN of a compound with moments on an open d shell can be several times too narrow."]}, "run_times": {"this_property": ["Our DFT code, r²SCAN single point with Bader charges (48 atoms, 96 k-points, spin-polarised): 95 s on 16 vCPUs (AMD EPYC)."]}}